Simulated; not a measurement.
{"series": "Paramagnetic pairs with As on a site of Ga in zinc-blende GaAs, at the charge 0", "what_changes": "its partner (a small v is a vacancy)", "about": "These values are gathered from the members' own records, and the series may have further members that aren't given here. A pair of members is compared in the methods that have both. The methods disagree on it if two put it in opposite orders, each by more than any stated margin, and it's otherwise too close to tell if one is within that margin. Signs are counted likewise. A percentage is null where the mean size is within the margin. Agreement between methods doesn't show that they're right.", "quantities": [{"quantity": "the principal hyperfine coupling of ⁷⁵As, for the shell and along the axis where it's largest in HSE06, in MHz", "methods_and_checks": ["These are calculated by DFT in VASP, in HSE06, a dielectric-dependent PBE0, r²SCAN and PBEsol, all at HSE06's static structure, with no spin–orbit coupling. Even in the hybrids, a small isotropic part can be off by tens of per cent or more for that reason, as each record's tests on radicals show. Each cell has one k-point. For the same spin density a coupling goes as 1/S. Against measured couplings, HSE06's median error in size was 7% for nuclei other than transition-metal guests' own, which passed our check, and 39% for those, which missed it: d³ and d⁵ ions were too small, and the d⁷ and d⁸ ions of Co, Ni and Cu too large."], "members": [{"member": "Be_Ga, S = 1/2", "HSE06": 2828.0, "DD-PBE0": 2558.0, "r²SCAN": 2704.0, "PBEsol": 2315.0}, {"member": "C_As, S = 1/2", "note": "averaged over more symmetry than its spin has in this cell", "HSE06": 2757.0, "DD-PBE0": 2483.0, "r²SCAN": 2604.0, "PBEsol": 2244.0}, {"member": "H_i, S = 1/2", "note": "never the lowest charge", "HSE06": 2679.0, "DD-PBE0": 2455.0, "r²SCAN": 2581.0, "PBEsol": 2258.0}, {"member": "Mg_Ga, S = 1/2", "note": "perhaps not the lowest state", "HSE06": 2757.0, "DD-PBE0": 2492.0, "r²SCAN": 2638.0, "PBEsol": 2253.0}, {"member": "O_As, S = 1/2", "note": "never the lowest charge; its spin is spread widely", "HSE06": 727.0}, {"member": "Sn_Ga, S = 1/2", "HSE06": 1410.0, "DD-PBE0": 1158.0, "r²SCAN": 1280.0, "PBEsol": 929.0}, {"member": "Te_As, S = 1/2", "HSE06": 1396.0, "DD-PBE0": 1137.0, "r²SCAN": 1270.0, "PBEsol": 901.0}, {"member": "Zn_Ga, S = 1/2", "HSE06": 2827.0, "DD-PBE0": 2545.0, "r²SCAN": 2696.0, "PBEsol": 2293.0}, {"member": "v_Ga, S = 1/2", "note": "its spin is spread widely. In PBEsol this coupling differs between the one k-point and a mesh by 20% of the larger.", "HSE06": 701.0, "DD-PBE0": 543.0, "r²SCAN": 607.0, "PBEsol": 455.0}]}, {"quantity": "the principal hyperfine coupling of ⁶⁹Ga, for the shell and along the axis where it's largest in HSE06, in MHz", "methods_and_checks": ["These are calculated by DFT in VASP, in HSE06, a dielectric-dependent PBE0, r²SCAN and PBEsol, all at HSE06's static structure, with no spin–orbit coupling. Even in the hybrids, a small isotropic part can be off by tens of per cent or more for that reason, as each record's tests on radicals show. Each cell has one k-point. For the same spin density a coupling goes as 1/S. Against measured couplings, HSE06's median error in size was 7% for nuclei other than transition-metal guests' own, which passed our check, and 39% for those, which missed it: d³ and d⁵ ions were too small, and the d⁷ and d⁸ ions of Co, Ni and Cu too large."], "members": [{"member": "Be_Ga, S = 1/2", "note": "In PBEsol this coupling differs between the one k-point and a mesh by 24% of the larger.", "HSE06": 64.6, "DD-PBE0": 70.3, "r²SCAN": 70.1, "PBEsol": 77.4}, {"member": "C_As, S = 1/2", "note": "averaged over more symmetry than its spin has in this cell", "HSE06": 35.5, "DD-PBE0": 38.8, "r²SCAN": 38.1}, {"member": "H_i, S = 1/2", "note": "never the lowest charge. In PBEsol this coupling differs between the one k-point and a mesh by 30% of the larger.", "HSE06": 37.9, "DD-PBE0": 42.8, "r²SCAN": 40.8, "PBEsol": 49.0}, {"member": "Mg_Ga, S = 1/2", "note": "perhaps not the lowest state. In PBEsol this coupling differs between the one k-point and a mesh by 29% of the larger.", "HSE06": 42.4, "DD-PBE0": 46.7, "r²SCAN": 45.1, "PBEsol": 52.3}, {"member": "O_As, S = 1/2", "note": "never the lowest charge; its spin is spread widely. In PBEsol this coupling differs between the one k-point and a mesh by 13% of the larger.", "HSE06": 443.0}, {"member": "Sn_Ga, S = 1/2", "note": "In PBEsol this coupling differs between the one k-point and a mesh by 14% of the larger.", "HSE06": 44.5, "DD-PBE0": 54.8, "r²SCAN": 49.5, "PBEsol": 65.7}, {"member": "Te_As, S = 1/2", "note": "In PBEsol this coupling differs between the one k-point and a mesh by 18% of the larger.", "HSE06": 53.4, "DD-PBE0": 65.8, "r²SCAN": 59.6, "PBEsol": 77.5}, {"member": "Zn_Ga, S = 1/2", "note": "In PBEsol this coupling differs between the one k-point and a mesh by 30% of the larger.", "HSE06": 41.8, "DD-PBE0": 46.7, "r²SCAN": 45.0, "PBEsol": 53.1}, {"member": "v_Ga, S = 1/2", "note": "its spin is spread widely", "HSE06": -56.4, "DD-PBE0": -37.3, "r²SCAN": -41.5, "PBEsol": -18.8}]}]}